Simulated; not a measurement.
{"formula": "HfZr3Ru4", "space_group": "R-3m", "property": "Bader charges", "method": {"name": "r²SCAN, with Bader's analysis of the density", "program": "our DFT code", "known_error": "In our tests on over 100 crystals, our DFT code's and VASP's mean charges of an element differed by 0.01 e in the median, and by about 0.3 e at most, in perchlorates, where our DFT code's match a calculation with all the electrons."}, "notes": ["A Bader charge is not an oxidation state: in a salt it's usually smaller, and in an alloy it also counts how the atoms share the space.", "Our own script averages the atoms' charges, and gives any maximum of the density on a bond between two like atoms of a non-metal or metalloid to those atoms.", "Electrons between the atoms, as in an electride, count as an atom's unless the density has a maximum there.", "The values leave out spin–orbit coupling."], "structure": {"cell": {"a": 4.599, "c": 22.531}, "sites": [["Hf", "3a", 0, 0, 0], ["Zr", "3b", 0, 0, 0.5], ["Zr", "6c", 0, 0, 0.2505], ["Ru", "6c", 0, 0, 0.1246], ["Ru", "6c", 0, 0, 0.3746]], "relaxed_in": "r²SCAN", "starting_structure": "a guess, made by putting other elements into another crystal's structure, and relaxing or resizing it with learned potentials"}, "values": {"mean_charges_e": {"Hf": 1.55, "Zr": 1.56, "Ru": -1.56}, "mean_basin_volumes_Å3": {"Hf": 13.2, "Zr": 12.9, "Ru": 21.4}}, "ground_state": {"method": "r²SCAN", "program": "our DFT code", "energy_above_hull_meV_per_atom": 0, "magnetic_order": "none"}, "run_times": {"this_property": ["Our DFT code, r²SCAN single point with Bader charges (8 atoms, 864 k-points): 24 s on 4 vCPUs (AMD EPYC)."]}}